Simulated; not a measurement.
{"series": "Local modes of N_i in diamond, by charge", "what_changes": "the charge", "about": "These values are gathered from the members' own records, and the series may have further members that aren't given here. A pair of members is compared in the methods that have both. The methods disagree on it if two put it in opposite orders, each by more than any stated margin, and it's otherwise too close to tell if one is within that margin. Signs are counted likewise. A percentage is null where the mean size is within the margin. Agreement between methods doesn't show that they're right.", "quantities": [{"quantity": "the harmonic wavenumber of the highest local vibrational mode of the defect's light atoms and their neighbours, in cm⁻¹", "methods_and_checks": ["Plane-wave PAW DFT in VASP, by finite displacements, in cells of 64 to 224 sites. Each method relaxes the defect itself, on one fixed lattice. A mode counts as local only outside the host's phonon bands, so a defect with none may still vibrate faster than one whose mode lies in a gap between them. Another method's value is for the mode that is highest in r²SCAN, though it may not be that method's own highest. It's r²SCAN's value times their ratio, which may be from a smaller cell or fewer k-points. A small v is a vacancy. For modes of heavier atoms, r²SCAN passed a check against 45 measured lines in semiconductors, with none in an oxide. It found no mode for one. Its harmonic values of the rest were 2.0% off on average and 9% at worst, and its changes between defects in one host were 8% off, with the right sign in 269 of the 270 that were over 3%. HSE06 was about 2% off, and PBEsol and RPBE 3 to 4% too low."], "members": [{"member": "-1", "note": "In r²SCAN it lies 38% above the host's phonon bands. The light atom with the largest share is N (41%), which is nearest to C at 1.27 Å and C at 1.37 Å. It probably has at least one mode outside the host's bands that wasn't calculated, and so isn't listed.", "r²SCAN": 1868.0, "HSE06": 1885.0, "PBEsol": 1839.0, "RPBE": 1842.0}, {"member": "0", "note": "In r²SCAN it lies 39% above the host's phonon bands. The light atom with the largest share is N (47%), which is nearest to C at 1.27 Å and C at 1.38 Å. It probably has at least one mode outside the host's bands that wasn't calculated, and so isn't listed.", "r²SCAN": 1879.0, "HSE06": 1896.0, "PBEsol": 1846.0, "RPBE": 1850.0}, {"member": "+1", "note": "In r²SCAN it lies 40% above the host's phonon bands. The light atom with the largest share is N (49%), which is nearest to C at 1.25 Å and C at 1.39 Å.", "r²SCAN": 1883.0, "HSE06": 1904.0, "PBEsol": 1849.0, "RPBE": 1853.0}], "agreement": {"margin": 10.0, "all methods": {"on_each_member's_sign": {"agree": 3, "disagree": 0}, "on_each_pair's_order": {"agree": 0, "disagree": 0, "too_close_to_tell": 3}}, "HSE06 against r²SCAN": {"on_each_member's_sign": {"agree": 3, "disagree": 0}, "on_each_pair's_order": {"agree": 2, "disagree": 0, "too_close_to_tell": 1}, "mean_difference": 18.3, "mean_absolute_difference_as_percent_of_the_mean_size": 1.0, "mean_absolute_difference_in_changes_between_members_as_percent_of_their_mean_size": null}, "PBEsol against r²SCAN": {"on_each_member's_sign": {"agree": 3, "disagree": 0}, "on_each_pair's_order": {"agree": 0, "disagree": 0, "too_close_to_tell": 3}, "mean_difference": -32.0, "mean_absolute_difference_as_percent_of_the_mean_size": 1.7, "mean_absolute_difference_in_changes_between_members_as_percent_of_their_mean_size": null}, "RPBE against r²SCAN": {"on_each_member's_sign": {"agree": 3, "disagree": 0}, "on_each_pair's_order": {"agree": 1, "disagree": 0, "too_close_to_tell": 2}, "mean_difference": -28.3, "mean_absolute_difference_as_percent_of_the_mean_size": 1.5, "mean_absolute_difference_in_changes_between_members_as_percent_of_their_mean_size": null}}}]}